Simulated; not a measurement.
{"property": "ideal shear strength", "host": "GeO2", "host_structure": "rutile-type", "load": "shear on (0 0 1) along [0 1 0]", "series": ["Ideal strengths of rutile-type GeO2", "The ideal strength of rutile-type crystals in shear on (0 0 1) along [0 1 0]"], "definition": "The crystal's (0 0 1) planes, whose normal is z, are sheared evenly towards [0 1 0], which is x, with its atoms and the other five stresses relaxed. The ideal strength is the first peak of the true stress against the engineering strain, along a path that keeps the cell's periodicity and the symmetry that the load leaves. It is an upper bound for a crystal with no defects, and real ones usually fail far below it.", "method": "r²SCAN, PBEsol and RPBE each relaxed the crystal and followed its own path, in VASP 6.6.1 (a patched build), in a cell of 6 atoms with 432 k-points and Gaussian smearing of 0.07 eV. All values are from plane waves to 600 eV and the PAW datasets Ge_d_GW and O_GW_new. Stresses were corrected for the basis's Pulay stress. An optimiser of ours relaxed whatever the load's symmetry leaves free, until what was left should change the stress by about 1% or 0.02 GPa, though a point, even the peak, can be some 6% high where the crystal is about to give way. The highest point was then nudged, within that symmetry, and relaxed again more tightly. A fall of under 2% or 0.03 GPa isn't counted as a peak. The peak is the highest calculated point, so its strain can be off by half a step, and its stress can be about 2% low. HSE06 is a single point at r²SCAN's peak, on 54 k-points. Its stress is the slope of its energy along that path, with r²SCAN's change to the finer mesh added, so it only estimates its own peak. The runs had no spin. r²SCAN's path was tested near its highest stress, and further back if it was unstable there. The test took the phonons by finite displacements (Phonopy), at the 6 wavevectors of a supercell of 36 atoms with 24 k-points, and long waves in every direction from the elastic constants under that stress. It misses instabilities at other wavevectors, and any that has healed by that strain. Wavevectors are in the conventional cell's reciprocal vectors. A long wave's stiffness isn't given where a phonon at Γ is imaginary. Gaps are those on the k-mesh. There is no spin–orbit coupling, zero-point motion or temperature.", "known_errors": "On the cases calculated so far, the main method missed its check against published measurements, most of them taken from abstracts or at second hand: a crystal's lowest limit in shear differed from the stress at an indenter's first pop-in by 38% (1.9 GPa) at the median of 22 crystals, and was the higher in 12, and the order was right in 83% of the pairs whose measurements differ by over 30%. In a sample of cases, a finer k-mesh with less smearing moved most peaks by under 1%, but several metals' by up to 7%. Where a curve pauses, the mesh can also decide whether that pause counts as the first peak, and so change the value severalfold. Single points in a second code, our DFT code, on the same structures gave most peak stresses within 2%, and all over 1 GPa within 6%. Where PBEsol's peak was estimated in the same way as HSE06's, as a test, it missed that functional's own by 1% at the median, but by over 10% in a few cases.", "peak_stress_GPa": {"r2SCAN": 34.5, "PBEsol": 31.9, "RPBE": 25.0, "HSE06": 34.4}, "agreement": "The methods span 9.5 GPa, or 30% of their mean size.", "strain_at_the_peak_percent": {"r2SCAN": 35.0, "PBEsol": 35.0, "RPBE": 31.5}, "how_the_path_ends": {"r2SCAN, PBEsol and RPBE": "The stress passes through a smooth peak."}, "earlier_instability": "In r²SCAN the path becomes unstable at about 26.3% strain and 31.5 GPa, which is 91% of its highest stress, by a soft phonon at Γ. Beyond that the crystal would leave this path. It may fail there, or turn into a less symmetric form that carries more, which wasn't followed.", "peak_stress_over_modulus_under_this_load_r2SCAN": 0.219, "unstrained_crystal": {"space_group": "P4_2/mnm (136)", "conventional_cell_to_which_the_indices_refer": {"r2SCAN": {"a_ang": 4.419, "c_ang": 2.876}, "PBEsol": {"a_ang": 4.427, "c_ang": 2.883}, "RPBE": {"a_ang": 4.54, "c_ang": 2.912}}, "modulus_under_this_load_from_the_elastic_constants_r2SCAN_GPa": 158, "the_same_from_a_parabola_through_the_path's_first_three_points_r2SCAN_GPa": 159, "structure_r2SCAN": {"cell_ang": [[0.0, -4.419, 0.0], [4.419, 0.0, 0.0], [0.0, 0.0, 2.876]], "atoms_ang": ["Ge 0.000 0.000 0.000", "Ge 2.209 -2.209 1.438", "O 1.352 -1.352 0.000", "O 3.066 -3.066 0.000", "O 3.561 -0.857 1.438", "O 0.857 -3.561 1.438"]}}, "path_r2SCAN": {"columns": ["strain_percent", "stress_GPa", "energy_meV_per_atom", "volume_change_percent", "strain_along_z_percent", "the_Ge–O_bond_that_stretches_most_ang", "gap_eV"], "rows": ["0.0 | 0.0 | 0.0 | 0.0 | 0.0 | 1.881 | 2.39", "1.4 | 2.21 | 0.9 | 0.0 | 0.0 | 1.888 | 2.39", "3.5 | 5.47 | 5.6 | 0.1 | 0.0 | 1.9 | 2.37", "7.0 | 10.7 | 22.2 | 0.2 | 0.0 | 1.921 | 2.32", "10.5 | 15.7 | 49.5 | 0.3 | 0.1 | 1.944 | 2.29", "14.0 | 20.2 | 86.9 | 0.5 | 0.1 | 1.968 | 2.31", "17.5 | 24.1 | 133.0 | 0.6 | 0.1 | 1.996 | 2.37", "21.0 | 27.4 | 186.8 | 0.8 | 0.1 | 2.026 | 2.38", "24.5 | 30.4 | 246.4 | 1.3 | 0.2 | 2.061 | 2.17", "28.0 | 32.6 | 310.8 | 1.8 | 0.3 | 2.099 | 1.96", "31.5 | 34.2 | 378.3 | 2.6 | 0.7 | 2.146 | 1.77", "35.0 | 34.5 | 444.2 | 4.2 | 2.2 | 2.219 | 1.62", "36.8 | 34.0 | 475.6 | 5.3 | 3.2 | 2.264 | 1.56", "38.5 | 31.8 | 502.7 | 7.1 | 5.3 | 2.33 | 1.55"]}, "tests_of_stability_r2SCAN": {"columns": ["strain_percent", "lowest_phonon", "stiffness_of_the_softest_long_wave_GPa"], "rows": ["21.0 | 3.45 THz at q = (0.5, 0.333, 0.167) | 60.1", "24.5 | 2.45 THz at Γ | 43.7", "28.0 | 2.44i THz at Γ | –", "31.5 | 4.40i THz at Γ | –"]}, "path_PBEsol_strain_percent_and_stress_GPa": "0.0 0.0; 1.4 1.97; 3.5 4.91; 7.0 9.66; 10.5 14.0; 14.0 18.0; 17.5 21.5; 21.0 24.4; 24.5 27.1; 28.0 29.3; 31.5 30.9; 35.0 31.9; 38.5 31.3", "path_RPBE_strain_percent_and_stress_GPa": "0.0 0.0; 1.4 1.67; 3.5 4.17; 7.0 8.19; 10.5 12.0; 14.0 15.3; 17.5 18.2; 21.0 20.6; 24.5 22.8; 28.0 24.3; 31.5 25.0; 35.0 24.3", "at_the_highest_stress_r2SCAN": {"space_group": "P2_1/c (14)", "stresses_xx_yy_zz_yz_xz_xy_GPa_tension_positive": [-0.02, 0.0, 0.0, 0.0, 34.5, 0.0], "bonds_in_the_cell_with_their_lengths_unstrained_and_here_ang": ["4 Ge–O: 1.88 to 2.22", "4 Ge–O: 1.91 to 1.93", "4 Ge–O: 1.88 to 1.78"], "structure": {"cell_ang": [[0.0, -4.503, 0.0], [4.421, 0.0, 0.0], [1.007, 0.0, 2.938]], "atoms_ang": ["Ge 0.000 0.000 0.000", "Ge 2.714 -2.251 1.469", "O 1.140 -1.560 0.067", "O 3.282 -2.942 -0.067", "O 3.854 -0.691 1.536", "O 1.574 -3.812 1.403"]}}, "gaps_there_on_HSE06's_mesh_eV": {"HSE06": 2.83, "r2SCAN": 1.81}, "run_times": ["r²SCAN relaxation of the crystal, in VASP (6 atoms): 250 s on 16 vCPUs (AMD EPYC).", "r²SCAN relaxations along the path, in VASP (6 atoms): 781 s on 16 vCPUs (Intel Xeon).", "HSE06 single point at the peak, in VASP (6 atoms): 206 s on 32 vCPUs (AMD EPYC).", "r²SCAN single point at the peak, in VASP (6 atoms): 26 s on 16 vCPUs (AMD EPYC).", "r²SCAN phonons and stiffness of the unstrained crystal, in VASP (24 atoms): 559 s on 32 vCPUs (AMD EPYC).", "r²SCAN phonons and stiffness of the strained crystal, in VASP, 4 runs (36 atoms): 1,879 to 2,032 s each on 32 vCPUs (AMD EPYC).", "PBEsol relaxation of the crystal, in VASP (6 atoms): 48 s on 16 vCPUs (AMD EPYC).", "PBEsol relaxations along the path, in VASP (6 atoms): 478 s on 16 vCPUs (AMD EPYC).", "RPBE relaxation of the crystal, in VASP (6 atoms): 59 s on 16 vCPUs (AMD EPYC).", "RPBE relaxations along the path, in VASP (6 atoms): 489 s on 16 vCPUs (AMD EPYC)."]}